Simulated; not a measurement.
{"material": "P2₁3 CoSi(110) on P2/c InTaO₄(110)", "family": "metals on semiconductors and insulators", "design": {"substrate": "InTaO4", "film": "CoSi", "fit": 1}, "method": "One abrupt interface between two stoichiometric slabs in vacuum, at 0 K, with the film strained to the substrate. Indices are on the axes of each space group's standard setting. Each crystal was relaxed beforehand in r²SCAN+rVV10 in VASP. The learned potential PET-MAD ranked its faces and endings, and with D3 chose the arrangement, and but for magnetic metals and some other magnets set the film's thinning and inner displacements and each slab's far face, which DFT holds as they are. r²SCAN+rVV10 in our DFT code (PAW, 480 eV, dipole correction) relaxed up to 6 Å on each side of the interface, and the same atoms of each slab alone, for up to three pairs of endings. The values are those of the pair with the highest work of separation less the cost of its two cuts, which is the potential's less what the bare slabs gain in DFT. Band edges are those of the unstrained bulk crystals in HSE06, plus any spin–orbit shift from r²SCAN in VASP, lined up by the atoms' potentials in each slab's middle, and followed to the interface along any field there.", "check_against_measurements": {"summary": "The barriers were compared with published measurements on 249 pairs, whatever face was measured and with a pair's two barriers related by its measured gap, and were 0.45 eV off for electrons and 0.53 for holes (root mean square), with the largest misses on wide gaps. Their differences between two substrates under one metal beat predicting none, though for electrons only narrowly without the gaps of over 5 eV, but those between two metals on one substrate didn't: they were 0.44 eV off against 0.38, though 70% of those measured at 0.2 eV or more had the right sign. The works were compared with those of 62 pairs, mostly from liquid drops on ceramics or glass and then raised by 28% (the median by which the solid metals' calculated surface energies exceed their liquids' measured surface tensions), and were 0.76 J/m² too high on average, most of all on nitrides, SiC and diamond, and their differences were worse than predicting none (1.04 against 0.54 J/m²). The dipole is unchecked. Where two metals' barriers were calculated to differ by 0.65 eV or more, the measured difference was typically a third of that, so a ranking of metals is the calculation's, and may not hold in real contacts. The 25 electron barriers that were calculated at 0.6 eV or less, with 1.5 eV or more for holes, were 0.5 eV too low on average. About a fifth of the library was added after this comparison: most of its magnets, ordered alloys and semimetals, every crystal of over 24 atoms, and those with Pr, Nd or a noble gas. Eleven electron barriers with those metals, seven of them Cr's, were then 0.77 eV off, or 0.43 without Cr on BN, which was 2.2 eV too low. Three more were stopped unfinished.", "properties": {"electron barrier": {"bar": "missed, with an error in a change of substrate of 0.63 eV, against a bar of 0.40 and 1.31 for predicting no change", "least_change_taken_as_resolved": "0.65 eV"}, "hole barrier": {"bar": "missed, with an error in a change of substrate of 0.80 eV, against a bar of 0.40 and 1.71 for predicting no change", "least_change_taken_as_resolved": "0.8 eV"}}, "failed": {"a barrier's change between two metals on one substrate": "an error of 0.44 eV, against a bar of 0.40 and 0.38 for predicting no change", "work of separation": "an error in a change of 1.04 J/m², against a bar of 0.45 and 0.54 for predicting no change"}}, "known_limit": "Against measurements of liquid metals on crystals with a gap, this method's works of separation did worse than predicting no change. They are those of ideal, clean faces, and can be many times the measured ones, above all on diamond, SiC and nitrides.", "warnings": ["Nothing tests how far the two crystals would react in time, or whether this interface could be grown. Other faces, endings or oxygen contents can give very different values."], "caution": "Some of these results are doubtful; see the notes after them.", "substrate": {"formula": "InTaO4", "space_group": "P2/c", "lattice_lengths_A": [4.837, 5.782, 5.162], "face": "(110)", "cells_in_the_ending": 1, "outer_planes_before_relaxing": "InTaO₂, O₂ at 0.8 Å, O₂ at 2.0 Å, InTaO₂ at 2.7 Å", "on_the_relaxed_bare_face": "each element's outermost atom lies at a depth of 0.0 Å for O, 0.6 Å for In and 0.7 Å for Ta", "hse06_gap_eV": 5.36, "r2scan_rvv10_gap_without_spin_orbit_coupling_eV": 4.31, "spin_orbit_coupling_included": true, "bare_ionisation_energy_eV": 8.13, "bare_electron_affinity_eV": 2.77}, "film": {"formula": "CoSi", "space_group": "P2_13", "lattice_lengths_A": [4.376, 4.376, 4.376], "face": "(110)", "cells_in_the_ending": 1, "outer_planes_before_relaxing": "Si, CoSi at 0.6 Å, Co₂ at 1.4 Å, CoSi at 2.1 Å", "on_the_relaxed_bare_face": "each element's outermost atom lies at a depth of 0.0 Å for Si and 0.6 Å for Co", "note": "The lattice lengths are the unstrained crystal's, and the bare levels the strained film's.", "bare_work_function_eV": 5.05}, "fit": "3 cells of CoSi(110) on 2 of InTaO₄(110), with [1-11] along [1-10], in 77.8 Å² and 216 atoms; the film is strained by −0.4% and −3.8% in the plane and +1.8% along its normal", "values": {"electron_barrier_eV": 1.26, "hole_barrier_eV": 4.09, "work_of_separation_J_per_m2": 1.46, "shortest_distance_across_A": 1.63, "interface_dipole_eV": 1.02}, "standard_errors": {}, "definitions": {"electron_barrier_eV": "The substrate's conduction edge less the Fermi level.", "hole_barrier_eV": "The Fermi level less the substrate's valence edge.", "work_of_separation_J_per_m2": "The energy to part the interface into two relaxed slabs, with the film still strained.", "shortest_distance_across_A": "The shortest distance between an atom of the substrate and one of the film.", "interface_dipole_eV": "How far joining raises the film's levels against the substrate's, from where a common vacuum level puts them."}, "search": ["the learned potential PET-MAD, with D3's dispersion, relaxed 32 placings, and has a work of separation of 1.56 J/m² for this one", "InTaO₄ ends, before relaxing and in one cell of its face, in InTaO₂, O₂ at 0.8 Å, O₂ at 2.0 Å, InTaO₂ at 2.7 Å", "CoSi ends, before relaxing and in one cell of its face, in Si, CoSi at 0.6 Å, Co₂ at 1.4 Å, CoSi at 2.1 Å", "CoSi is chiral, and the search may have laid it in either hand"], "other_endings": [], "bonding": "shortest distance across 1.63 Å (Si–O, the film's atom first); contacts within 1.17 times their covalent radii and 0.7 Å of both atoms' shortest: Si–O 5.1 per nm² at 1.63–1.72 Å, Co–In 1.3 per nm² at 2.53 Å", "structure": {"cell_A": [[-0.112, 7.537, 0.0], [-10.324, 0.0, 0.0], [0.0, 0.0, 44.8]], "symbols": "O O Ta In O O O O In Ta O O O O Ta In O O O O In Ta O O O O Ta In O O O O In Ta O O O O Ta In O O O O In Ta O O O O Ta In O O O O In Ta O O O O Ta In O O O O In Ta O O O O Ta In O O O O In Ta O O O O Ta In O O O O In Ta O O O O Ta In O O O O In Ta O O O O Ta In O O O O In Ta O O Si Co Si Co Co Co Si Si Si Co Si Co Co Co Si Si Si Co Si Co Co Co Si Si Si Co Si Co Co Co Si Si Si Co Si Co Co Co Si Si Si Co Si Co Co Co Si Si Si Co Si Co Co Co Si Si Si Co Si Co Co Co Si Si Si Co Si Co Co Co Si Si Si Co Si Co Co Co Si Si Si Co Si Co Co Co Si Si Si Co Si Co Co Co Si Si", "substrate_atoms": 120, "positions_from_the_learned_potential_A": [[-3.35, 4.59, 6.59], [-3.81, 1.1, 6.53], [-3.83, 2.86, 7.25], [-3.56, 6.63, 7.17], [-0.39, 3.23, 7.67], [-1.71, 7.23, 7.8], [-2.95, 2.6, 8.88], [-4.59, 6.27, 8.97], [-1.11, 3.44, 9.6], [-1.11, 7.19, 9.53], [-0.28, 1.38, 9.78], [-2.05, 5.31, 9.81], [-2.66, 0.03, 10.58], [-4.48, 3.96, 10.65], [-3.7, 5.68, 10.84], [-3.68, 1.87, 10.86], [-0.17, 6.63, 11.38], [-1.91, 2.86, 11.54], [-2.95, 5.55, 12.57], [-4.64, 1.78, 12.73], [-1.18, 6.56, 13.24], [-1.12, 2.77, 13.26], [-0.37, 4.49, 13.45], [-2.06, 0.88, 13.49], [-2.76, 3.12, 14.32], [-4.57, 7.04, 14.36], [-3.7, 1.23, 14.55], [-3.76, 4.98, 14.56], [-0.18, 2.21, 15.08], [-1.98, 5.99, 15.24], [-2.95, 1.11, 16.28], [-4.76, 4.89, 16.44], [-1.18, 2.12, 16.95], [-1.23, 5.87, 16.97], [-0.37, 0.06, 17.16], [-2.18, 3.98, 17.2], [-2.87, 6.22, 18.03], [-4.57, 2.61, 18.06], [-3.82, 4.33, 18.26], [-3.76, 0.54, 18.27], [-0.29, 5.31, 18.79], [-1.98, 1.55, 18.95], [-3.17, 4.18, 20.02], [-4.7, 0.45, 20.19], [-1.38, 5.2, 20.52], [-1.18, 1.41, 20.63], [-0.52, 3.19, 20.82], [-2.31, 7.11, 20.8], [-2.74, 1.77, 21.83], [-5.01, 5.9, 22.07], [-3.76, 7.43, 22.11], [-3.95, 3.49, 21.99], [-10.28, 1.14, 22.63], [-2.35, 4.74, 22.42], [-2.51, 7.15, 23.48], [-5.08, 3.81, 23.74], [-0.91, 1.18, 24.64], [-1.1, 5.4, 23.68], [-10.32, 6.56, 24.9], [-2.33, 5.1, 25.21], [-8.52, 4.59, 6.59], [-8.97, 1.1, 6.53], [-9.0, 2.86, 7.25], [-8.73, 6.63, 7.17], [-5.55, 3.23, 7.67], [-6.87, 7.23, 7.8], [-8.12, 2.6, 8.88], [-9.75, 6.27, 8.97], [-6.27, 3.44, 9.6], [-6.27, 7.19, 9.53], [-5.44, 1.38, 9.78], [-7.21, 5.31, 9.81], [-7.82, 0.03, 10.58], [-9.64, 3.96, 10.65], [-8.86, 5.68, 10.84], [-8.84, 1.87, 10.86], [-5.33, 6.63, 11.38], [-7.07, 2.86, 11.54], [-8.11, 5.55, 12.57], [-9.81, 1.78, 12.73], [-6.34, 6.56, 13.24], [-6.28, 2.77, 13.26], [-5.53, 4.49, 13.45], [-7.23, 0.88, 13.49], [-7.92, 3.12, 14.32], [-9.73, 7.04, 14.36], [-8.87, 1.23, 14.55], [-8.92, 4.98, 14.56], [-5.34, 2.21, 15.08], [-7.15, 5.99, 15.24], [-8.11, 1.11, 16.28], [-9.92, 4.89, 16.44], [-6.34, 2.12, 16.95], [-6.4, 5.87, 16.97], [-5.53, 0.06, 17.16], [-7.34, 3.98, 17.2], [-8.04, 6.22, 18.03], [-9.73, 2.61, 18.06], [-8.98, 4.33, 18.26], [-8.92, 0.54, 18.27], [-5.46, 5.31, 18.79], [-7.15, 1.55, 18.95], [-8.35, 4.21, 20.04], [-9.86, 0.48, 20.21], [-6.54, 5.21, 20.56], [-6.31, 1.4, 20.63], [-5.68, 3.19, 20.8], [-7.46, 7.12, 20.84], [-7.84, 1.78, 21.93], [-10.2, 5.96, 22.07], [-8.93, 7.47, 22.12], [-9.14, 3.45, 22.03], [-5.17, 1.11, 22.54], [-7.5, 4.68, 22.5], [-7.78, 7.1, 23.55], [-10.36, 3.89, 23.73], [-6.36, 1.25, 24.31], [-6.24, 5.24, 23.79], [-5.27, 6.75, 24.64], [-7.0, 4.64, 25.44], [-7.73, 7.04, 38.27], [-2.81, 2.86, 37.69], [-4.87, 2.04, 37.75], [-6.83, 2.9, 37.03], [-6.0, 0.32, 36.85], [-4.66, 3.92, 36.12], [-8.06, 1.18, 36.3], [-3.25, 2.11, 35.59], [-5.84, 2.07, 35.22], [-4.47, 0.34, 34.61], [-6.65, 7.12, 34.63], [-8.56, 0.35, 33.95], [-4.29, 2.84, 33.69], [-6.35, 1.4, 33.07], [-6.39, 3.67, 33.04], [-5.05, 7.13, 32.48], [-7.63, 7.12, 32.09], [-2.8, 2.86, 31.51], [-4.87, 2.09, 31.49], [-6.88, 2.86, 30.83], [-5.98, 0.33, 30.59], [-4.68, 3.91, 29.97], [-8.06, 1.14, 29.89], [-3.27, 2.1, 29.37], [-5.83, 2.09, 28.95], [-4.49, 0.34, 28.42], [-6.69, 7.09, 28.2], [-8.58, 0.33, 27.7], [-4.28, 2.8, 27.49], [-6.36, 1.44, 26.79], [-6.3, 3.7, 26.72], [-5.03, 7.08, 26.27], [-0.77, 2.01, 38.27], [-6.29, 5.37, 37.69], [-8.34, 4.55, 37.75], [-10.31, 5.41, 37.03], [-9.47, 2.84, 36.85], [-8.14, 6.43, 36.12], [-1.21, 3.69, 36.3], [-6.73, 4.63, 35.59], [-9.32, 4.58, 35.22], [-7.95, 2.85, 34.61], [-10.02, 2.1, 34.63], [-1.71, 2.86, 33.95], [-7.77, 5.36, 33.69], [-9.83, 3.91, 33.07], [-9.87, 6.18, 33.04], [-8.42, 2.11, 32.48], [-0.67, 2.09, 32.09], [-6.28, 5.37, 31.5], [-8.34, 4.6, 31.49], [-10.35, 5.38, 30.84], [-9.44, 2.84, 30.58], [-8.13, 6.41, 29.92], [-1.23, 3.66, 29.96], [-6.73, 4.63, 29.31], [-9.29, 4.61, 28.96], [-7.93, 2.85, 28.38], [-10.03, 2.06, 28.33], [-1.73, 2.82, 27.86], [-7.81, 5.32, 27.4], [-9.83, 3.9, 26.94], [-9.87, 6.25, 26.53], [-8.56, 2.04, 26.28], [-4.25, 4.52, 38.27], [-9.66, 0.35, 37.69], [-1.5, 7.06, 37.75], [-3.35, 0.39, 37.03], [-2.63, 5.35, 36.85], [-1.19, 1.4, 36.12], [-4.69, 6.21, 36.3], [-10.21, 7.14, 35.59], [-2.47, 7.1, 35.22], [-1.1, 5.36, 34.61], [-3.17, 4.61, 34.63], [-5.19, 5.38, 33.95], [-0.81, 0.33, 33.69], [-2.98, 6.42, 33.07], [-2.91, 1.15, 33.04], [-1.58, 4.62, 32.48], [-4.15, 4.61, 32.09], [-9.63, 0.34, 31.49], [-1.49, 7.12, 31.5], [-3.4, 0.35, 30.85], [-2.61, 5.36, 30.6], [-1.18, 1.39, 29.99], [-4.73, 6.18, 29.92], [-10.2, 7.14, 29.33], [-2.46, 7.13, 28.97], [-1.11, 5.37, 28.42], [-3.21, 4.59, 28.34], [-5.19, 5.39, 27.79], [-0.83, 0.31, 27.51], [-3.0, 6.47, 26.91], [-2.86, 1.19, 26.72], [-1.56, 4.4, 26.46]], "relaxed_positions_A": [[-3.35, 4.59, 6.59], [-3.81, 1.1, 6.53], [-3.83, 2.86, 7.25], [-3.56, 6.63, 7.17], [-0.39, 3.23, 7.67], [-1.71, 7.23, 7.8], [-2.95, 2.6, 8.88], [-4.59, 6.27, 8.97], [-1.11, 3.44, 9.6], [-1.11, 7.19, 9.53], [-0.28, 1.38, 9.78], [-2.05, 5.31, 9.81], [-2.66, 0.03, 10.58], [-4.48, 3.96, 10.65], [-3.7, 5.68, 10.84], [-3.68, 1.87, 10.86], [-0.17, 6.63, 11.38], [-1.91, 2.86, 11.54], [-2.95, 5.55, 12.57], [-4.64, 1.78, 12.73], [-1.18, 6.56, 13.24], [-1.12, 2.77, 13.26], [-0.37, 4.49, 13.45], [-2.06, 0.88, 13.49], [-2.76, 3.12, 14.32], [-4.57, 7.04, 14.36], [-3.7, 1.23, 14.55], [-3.76, 4.98, 14.56], [-0.18, 2.21, 15.08], [-1.98, 5.99, 15.24], [-2.95, 1.11, 16.28], [-4.76, 4.89, 16.44], [-1.18, 2.12, 16.95], [-1.23, 5.87, 16.97], [-0.37, 0.06, 17.16], [-2.18, 3.98, 17.2], [-2.87, 6.22, 18.03], [-4.57, 2.61, 18.06], [-3.82, 4.33, 18.26], [-3.76, 0.54, 18.27], [-0.29, 5.31, 18.79], [-1.98, 1.55, 18.95], [-3.12, 4.2, 19.98], [-4.73, 0.4, 20.17], [-1.32, 5.23, 20.57], [-1.18, 1.4, 20.67], [-0.49, 3.18, 20.81], [-2.31, 7.09, 20.8], [-2.79, 1.72, 21.82], [-4.9, 5.74, 22.07], [-3.77, 7.4, 22.11], [-3.87, 3.51, 21.91], [-10.45, 1.06, 22.52], [-2.23, 4.66, 22.41], [-2.64, 7.01, 23.5], [-4.87, 3.54, 23.74], [-0.83, 1.33, 24.79], [-1.11, 5.31, 23.8], [-10.47, 6.49, 25.06], [-2.35, 4.75, 25.18], [-8.52, 4.59, 6.59], [-8.97, 1.1, 6.53], [-9.0, 2.86, 7.25], [-8.73, 6.63, 7.17], [-5.55, 3.23, 7.67], [-6.87, 7.23, 7.8], [-8.12, 2.6, 8.88], [-9.75, 6.27, 8.97], [-6.27, 3.44, 9.6], [-6.27, 7.19, 9.53], [-5.44, 1.38, 9.78], [-7.21, 5.31, 9.81], [-7.82, 0.03, 10.58], [-9.64, 3.96, 10.65], [-8.86, 5.68, 10.84], [-8.84, 1.87, 10.86], [-5.33, 6.63, 11.38], [-7.07, 2.86, 11.54], [-8.11, 5.55, 12.57], [-9.81, 1.78, 12.73], [-6.34, 6.56, 13.24], [-6.28, 2.77, 13.26], [-5.53, 4.49, 13.45], [-7.23, 0.88, 13.49], [-7.92, 3.12, 14.32], [-9.73, 7.04, 14.36], [-8.87, 1.23, 14.55], [-8.92, 4.98, 14.56], [-5.34, 2.21, 15.08], [-7.15, 5.99, 15.24], [-8.11, 1.11, 16.28], [-9.92, 4.89, 16.44], [-6.34, 2.12, 16.95], [-6.4, 5.87, 16.97], [-5.53, 0.06, 17.16], [-7.34, 3.98, 17.2], [-8.04, 6.22, 18.03], [-9.73, 2.61, 18.06], [-8.98, 4.33, 18.26], [-8.92, 0.54, 18.27], [-5.46, 5.31, 18.79], [-7.15, 1.55, 18.95], [-8.32, 4.27, 20.03], [-9.9, 0.42, 20.15], [-6.49, 5.23, 20.61], [-6.34, 1.39, 20.66], [-5.67, 3.17, 20.82], [-7.46, 7.11, 20.88], [-7.94, 1.84, 21.8], [-10.14, 5.87, 22.1], [-9.01, 7.51, 22.09], [-9.11, 3.58, 22.04], [-5.29, 0.93, 22.57], [-7.41, 4.73, 22.57], [-8.08, 7.38, 23.65], [-10.28, 3.86, 23.79], [-6.38, 1.11, 24.44], [-6.05, 4.93, 23.86], [-5.46, 6.53, 24.81], [-6.93, 4.18, 25.3], [-7.92, 6.97, 38.52], [-3.01, 2.79, 37.94], [-5.06, 1.97, 37.99], [-7.02, 2.83, 37.28], [-6.19, 0.25, 37.1], [-4.86, 3.85, 36.36], [-8.25, 1.11, 36.55], [-3.45, 2.04, 35.84], [-6.03, 2.0, 35.47], [-4.67, 0.27, 34.86], [-6.84, 7.05, 34.88], [-8.75, 0.28, 34.2], [-4.49, 2.77, 33.94], [-6.55, 1.32, 33.32], [-6.58, 3.59, 33.29], [-5.25, 7.06, 32.73], [-7.82, 7.05, 32.34], [-2.99, 2.79, 31.74], [-5.07, 2.02, 31.72], [-7.08, 2.8, 31.06], [-6.17, 0.26, 30.81], [-4.87, 3.83, 30.18], [-8.26, 1.07, 30.13], [-3.47, 2.03, 29.58], [-6.04, 2.01, 29.14], [-4.7, 0.25, 28.59], [-6.9, 7.01, 28.48], [-8.77, 0.23, 27.89], [-4.48, 2.69, 27.68], [-6.55, 1.32, 26.96], [-6.54, 3.64, 26.88], [-5.29, 6.94, 26.46], [-0.97, 1.94, 38.52], [-6.49, 5.3, 37.94], [-8.54, 4.48, 37.99], [-10.5, 5.34, 37.28], [-9.67, 2.76, 37.1], [-8.34, 6.36, 36.36], [-1.41, 3.62, 36.55], [-6.93, 4.56, 35.84], [-9.51, 4.51, 35.47], [-8.15, 2.78, 34.86], [-10.21, 2.03, 34.88], [-1.9, 2.79, 34.2], [-7.97, 5.29, 33.94], [-10.02, 3.84, 33.32], [-10.06, 6.11, 33.29], [-8.62, 2.04, 32.73], [-0.86, 2.02, 32.34], [-6.46, 5.3, 31.73], [-8.54, 4.52, 31.73], [-10.55, 5.31, 31.07], [-9.63, 2.76, 30.79], [-8.34, 6.35, 30.2], [-1.42, 3.59, 30.17], [-6.93, 4.55, 29.56], [-9.51, 4.52, 29.2], [-8.13, 2.75, 28.51], [-10.23, 1.96, 28.53], [-1.9, 2.72, 28.04], [-8.01, 5.22, 27.72], [-9.99, 3.85, 27.13], [-10.03, 6.18, 26.7], [-8.75, 1.93, 26.42], [-4.45, 4.45, 38.52], [-9.85, 0.28, 37.94], [-1.69, 6.99, 37.99], [-3.54, 0.32, 37.28], [-2.82, 5.28, 37.1], [-1.38, 1.33, 36.36], [-4.89, 6.14, 36.55], [-10.41, 7.07, 35.84], [-2.67, 7.02, 35.47], [-1.3, 5.29, 34.86], [-3.37, 4.54, 34.88], [-5.38, 5.3, 34.2], [-1.01, 0.26, 33.94], [-3.18, 6.35, 33.32], [-3.1, 1.08, 33.29], [-1.77, 4.55, 32.73], [-4.34, 4.54, 32.34], [-9.83, 0.28, 31.73], [-1.7, 7.04, 31.73], [-3.6, 0.29, 31.08], [-2.8, 5.28, 30.81], [-1.38, 1.32, 30.2], [-4.91, 6.1, 30.15], [-10.39, 7.05, 29.57], [-2.67, 7.05, 29.21], [-1.33, 5.3, 28.57], [-3.42, 4.49, 28.53], [-5.4, 5.29, 27.96], [-1.02, 0.17, 27.75], [-3.2, 6.42, 27.15], [-3.04, 1.11, 26.92], [-1.73, 4.29, 26.61]], "largest_force_eV_per_A": 0.069}, "notes_on_the_results": {"warnings": ["The joined cell has rearranged, moving an atom of O in InTaO₄ by 2.2 Å, and another search could end elsewhere.", "The crystals have begun to react or mix, and the values include that. These atoms have lost at least half of their shortest bonds to their own crystal, and are bonded to the other: 2 O of InTaO₄ (from In to Si)."]}, "run_times": ["structure search with the learned potential PET-MAD and D3 (216 atoms): 1,047 s on 16 vCPUs (AMD EPYC).", "r²SCAN+rVV10 potentials and edges of a bulk crystal in our DFT code (12 atoms): 5 s on 16 vCPUs (AMD EPYC).", "HSE06 band edges of a bulk crystal in our DFT code (12 atoms): 8 s on 16 vCPUs (AMD EPYC).", "r²SCAN+rVV10 relaxation of a slab in our DFT code, 3 runs (96 to 216 atoms): 103 to 2,238 s each on 16 vCPUs (AMD EPYC, Intel Xeon).", "r²SCAN+rVV10 single point of a slab in our DFT code (216 atoms): 548 s on 60 vCPUs (Intel Xeon).", "r²SCAN+rVV10 single point of a slab in our DFT code, 2 runs (96 to 120 atoms): 84 to 116 s each on 16 vCPUs (AMD EPYC, Intel Xeon)."]}